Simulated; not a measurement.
{"subject": "Diffusion of S along the (10-12)[1-210] symmetric tilt boundary of Ru (hcp)", "series": ["Solutes and the host's own atoms diffusing along the (10-12)[1-210] symmetric tilt boundary of Ru (hcp), in which the moving element changes", "Diffusion of S along grain boundaries of Ru (hcp), in which the boundary changes", "Diffusion of S along the (10-12)[1-210] symmetric tilt boundary of metals, in which the host changes"], "method": "Plane-wave PAW r²SCAN, at a cutoff of 450 eV, with no spin–orbit coupling, zero-point energy, tunnelling or entropy. The periodic cell has 128 sites and one defect, 8.3 Å from its images. Its size is fixed, as are the atoms at its second boundary, 12.7 Å away. The perfect crystal's cell has 96 sites, and meshes that are about as dense. A learned potential proposed the defect's forms and the hops between them, some of several atoms at once, within about 4.5 Å of the boundary. An optimiser of ours then relaxed on r²SCAN's forces the forms that might be lowest, and the forms and saddles of the lowest routes, aiming at 0.03 eV/Å, on 6 k-points and with a Gaussian smearing of 0.25 eV. Those runs had no spin. It passed by those of the host's hops that the potential, corrected by the case's DFT results, put about 0.3 eV or more under their route's top. Hops in which atoms pass from site to site in a ring round the cell were left out. Each relaxed hop was traced from end to end, in steps that move no atom by more than about 1 Å, so a short one may have no points but its ends and its top. No frequencies were calculated. Each energy is a single point on 36 k-points, with a search for lower electronic states, extrapolated from a smearing of 0.15 eV. There the program solves a few k-points and interpolates to the rest, and the search's trials take a coarser mesh. The other methods are such single points on r²SCAN's deciding structures, on 36 k-points, scaled to their own volume of Ru: PBEsol (360 eV, lengths × 0.9954) and RPBE (360 eV, lengths × 1.0116). Lengths, charges and moments are r²SCAN's. A route is a chain of hops that carries S on without end, at least partly along the named direction, and its migration barrier is its highest point over that defect's lowest form. A guest and its vacancy or extra atom travel together, within about half the cell's width, so routes on which they part are left out. Each activation energy counts from the lowest state in its own cell, so where the boundary binds the mover it can have a higher one than the crystal and still carry more. An activation energy adds the cost of forming that defect from the lowest state of S in the same cell, with the host's atoms taken from or given to the perfect crystal.", "known_errors": "In random cases without a gap, a second search, twice as hard and on another potential, changed the easiest direction's value by 0.03 eV on average (2% of the mean value), and by over 0.1 eV in 4 of 32, and the other direction's by 0.02 eV on average (1% of the mean value), and by over 0.1 eV in 3 of 32. In tests, mostly of metals' grain boundaries, a new search in a cell of about twice the area changed the easiest direction's value by 0.15 eV on average (8% of the mean value), and by over 0.1 eV in 7 of 12, and the other direction's by 0.13 eV on average (6% of the mean value), and by over 0.1 eV in 3 of 11. One ordered boundary or interface at 0 K isn't a real one, which is more disordered and has many routes.", "lab_check": "This sort missed its lab check, of activation energies in metals. Differences between guests in one metal were off by 0.41 eV, or 148% of their measured size. Differences between metals' self-diffusion were off by 0.50 eV, or 54% of their measured size. Most guests' measurements are of the triple product, which includes segregation, and were compared with the route's top over the guest in the perfect crystal. The median of three of our higher-energy boundaries stood for a polycrystal. Each was taken in its easiest direction, though a real polycrystal needs the harder ones too.", "clean_boundary": {"method": "r²SCAN", "crystal": "hcp", "disorientation_deg": 84.59, "energy_J_m2": 0.97, "excess_volume_A": 0.09, "work_of_separation_J_m2": 5.69, "roomiest_hole_radius_A": 1.89, "roomiest_hole_radius_in_the_bulk_A": 1.89, "repeat_in_coincidence_cells": 1, "found_by": "A search of 2,447 trials on interatomic potentials, ranked by the learned PET-MAD, varied the grains' slide, the boundary's number of atoms and its repeat, at the crystal's composition. r²SCAN relaxed the lowest candidates, and this is the lowest of those that ended soundly, or the simplest that ties with it."}, "in_the_perfect_crystal": [{"defect": "S on a site", "searched": {"PET-MAD": {"starts": 5, "forms": 1}, "r²SCAN": {"forms": 1}}, "forms": [{"form": "A", "S": {"neighbours_A": {"Ru": [2.36, 2.36, 2.52, 2.52, 2.56, 2.56, 2.81, 2.81, 2.95]}, "next_atom_beyond_those_A": 2.99, "Voronoi_volume_A3": 13.7, "from_the_nearest_Ru_site_A": 0.48, "Bader_charge_e": -0.56}, "over_the_lowest_form_eV": {"r²SCAN": 0.0}}], "lowest_form_over_the_lowest_state_of_S_here_eV": {"r²SCAN": 0.0, "PBEsol": 0.0, "RPBE": 0.0}}, {"defect": "S in place of Ru, with one Ru vacancy", "searched": {"PET-MAD": {"starts": 40, "forms": 14, "paths": 136}, "r²SCAN": {"forms": 2, "paths": 1, "further_tops_looked_at": 6}}, "forms": [{"form": "A", "S": {"neighbours_A": {"Ru": [2.31, 2.31, 2.31, 2.31]}, "next_atom_beyond_those_A": 3.04, "Voronoi_volume_A3": 16.5, "from_the_nearest_Ru_site_A": 1.32, "Bader_charge_e": -0.5}, "emptiest_Ru_site_before_it_was_emptied": {"neighbours_A": {"Ru": [2.64, 2.64, 2.64, 2.64, 2.64, 2.64, 2.7, 2.7, 2.7, 2.7, 2.7, 2.7]}, "next_atom_beyond_those_A": 3.78, "Voronoi_volume_A3": 13.5}, "nearest_atom_to_that_site_now_A": 1.32, "S_to_that_A": 1.32, "over_the_lowest_form_eV": {"r²SCAN": 0.0}}, {"form": "B", "S": {"neighbours_A": {"Ru": [2.24, 2.27, 2.27, 2.59, 2.89, 2.89, 2.9, 2.9]}, "next_atom_beyond_those_A": 3.5, "Voronoi_volume_A3": 16.3, "from_the_nearest_Ru_site_A": 1.36, "Bader_charge_e": -0.49}, "emptiest_Ru_site_before_it_was_emptied": {"neighbours_A": {"Ru": [2.64, 2.64, 2.64, 2.64, 2.64, 2.64, 2.7, 2.7, 2.7, 2.7, 2.7, 2.7]}, "next_atom_beyond_those_A": 3.78, "Voronoi_volume_A3": 13.5}, "nearest_atom_to_that_site_now_A": 1.36, "S_to_that_A": 1.36, "over_the_lowest_form_eV": {"r²SCAN": 0.03}}], "lowest_form_over_the_lowest_state_of_S_here_eV": {"r²SCAN": 1.75, "PBEsol": 2.05, "RPBE": 1.69}, "main_hops": [{"hop": 1, "between_forms": ["A", "B"], "atoms_that_move_A": [["Ru", 2.58], ["S", 1.38]], "S_at_the_top": {"neighbours_A": {"Ru": [2.24, 2.34, 2.37, 2.37, 2.38]}, "next_atom_beyond_those_A": 2.7, "Voronoi_volume_A3": 12.3, "Bader_charge_e": -0.58}, "top_over_its_two_ends_eV": {"r²SCAN": [1.63, 1.6]}, "top_over_the_lowest_form_eV": {"r²SCAN": 1.63}}], "lowest_route_in_any_direction": {"hops_in_a_repeat": 4, "repeat_A": 4.26, "highest_hop": 1, "migration_barrier_eV": {"r²SCAN": 1.63, "PBEsol": 1.6, "RPBE": 1.5}}}, {"defect": "S as an interstitial, or on a site beside an interstitial Ru atom", "searched": {"PET-MAD": {"starts": 57, "forms": 5, "paths": 52}, "r²SCAN": {"forms": 2, "paths": 1}}, "forms": [{"form": "A", "S": {"neighbours_A": {"Ru": [2.12, 2.12, 2.13, 2.13, 2.13, 2.13]}, "next_atom_beyond_those_A": 3.34, "Voronoi_volume_A3": 9.6, "from_the_nearest_Ru_site_A": 1.89, "Bader_charge_e": -0.52}, "over_the_lowest_form_eV": {"r²SCAN": 0.0}}, {"form": "B", "S": {"neighbours_A": {"Ru": [2.03, 2.06, 2.06, 2.07]}, "next_atom_beyond_those_A": 2.79, "Voronoi_volume_A3": 11.5, "from_the_nearest_Ru_site_A": 1.49, "Bader_charge_e": -0.34}, "over_the_lowest_form_eV": {"r²SCAN": 0.59}}], "lowest_form_over_the_lowest_state_of_S_here_eV": {"r²SCAN": 2.09, "PBEsol": 2.24, "RPBE": 1.91}, "main_hops": [{"hop": 1, "between_forms": ["A", "B"], "atoms_that_move_A": [["S", 1.62]], "S_at_the_top": {"neighbours_A": {"Ru": [2.02, 2.02, 2.03]}, "next_atom_beyond_those_A": 2.31, "Voronoi_volume_A3": 10.7, "Bader_charge_e": -0.44}, "top_over_its_two_ends_eV": {"r²SCAN": [0.9, 0.31]}, "top_over_the_lowest_form_eV": {"r²SCAN": 0.9}}], "lowest_route_in_any_direction": {"hops_in_a_repeat": 2, "repeat_A": 2.7, "highest_hop": 1, "migration_barrier_eV": {"r²SCAN": 0.9, "PBEsol": 0.99, "RPBE": 0.86}}}], "at_the_boundary": [{"defect": "S on a site", "searched": {"PET-MAD": {"starts": 22, "forms": 7}, "r²SCAN": {"forms": 1}}, "forms": [{"form": "A", "S": {"height_A": 0.0, "neighbours_A": {"Ru": [2.4, 2.4, 2.4, 2.4, 2.4, 2.77, 2.78, 2.78, 2.78, 2.83, 2.83]}, "next_atom_beyond_those_A": 3.58, "Voronoi_volume_A3": 12.7, "from_the_nearest_Ru_site_A": 0.2, "Bader_charge_e": -0.6}, "over_the_lowest_form_eV": {"r²SCAN": 0.0}}], "lowest_form_over_the_lowest_state_of_S_here_eV": {"r²SCAN": 0.0, "PBEsol": 0.0, "RPBE": 0.0}}, {"defect": "S in place of Ru, with one Ru vacancy", "searched": {"PET-MAD": {"starts": 122, "forms": 109, "paths": 473}, "r²SCAN": {"forms": 15, "paths": 13, "further_tops_looked_at": 7}}, "forms": [{"form": "A", "S": {"height_A": 0.0, "neighbours_A": {"Ru": [2.37, 2.38, 2.46, 2.46, 2.57, 2.58, 2.63, 2.64, 2.74, 3.03]}, "next_atom_beyond_those_A": 3.48, "Voronoi_volume_A3": 13.1, "from_the_nearest_Ru_site_A": 0.23, "Bader_charge_e": -0.64}, "emptiest_Ru_site_before_it_was_emptied": {"height_A": 0.0, "neighbours_A": {"Ru": [2.53, 2.53, 2.53, 2.53, 2.59, 2.64, 2.64, 2.64, 2.64, 2.7, 2.7]}, "next_atom_beyond_those_A": 3.55, "Voronoi_volume_A3": 12.9}, "nearest_atom_to_that_site_now_A": 2.39, "S_to_that_A": 2.52, "over_the_lowest_form_eV": {"r²SCAN": 0.0}}, {"form": "B", "S": {"height_A": 1.26, "neighbours_A": {"Ru": [2.26, 2.28, 2.33, 2.43]}, "next_atom_beyond_those_A": 2.69, "Voronoi_volume_A3": 15.4, "from_the_nearest_Ru_site_A": 0.89, "Bader_charge_e": -0.54}, "emptiest_Ru_site_before_it_was_emptied": {"height_A": 0.0, "neighbours_A": {"Ru": [2.53, 2.53, 2.53, 2.53, 2.59, 2.64, 2.64, 2.64, 2.64, 2.7, 2.7]}, "next_atom_beyond_those_A": 3.55, "Voronoi_volume_A3": 12.9}, "nearest_atom_to_that_site_now_A": 1.97, "S_to_that_A": 1.97, "over_the_lowest_form_eV": {"r²SCAN": 0.81}}, {"form": "C", "S": {"height_A": 0.43, "neighbours_A": {"Ru": [2.28, 2.31, 2.37, 2.43, 2.49]}, "next_atom_beyond_those_A": 2.94, "Voronoi_volume_A3": 15.3, "from_the_nearest_Ru_site_A": 0.77, "Bader_charge_e": -0.55}, "emptiest_Ru_site_before_it_was_emptied": {"height_A": 1.95, "neighbours_A": {"Ru": [2.53, 2.53, 2.59, 2.6, 2.6, 2.67, 2.67, 2.7, 2.7, 2.81, 2.93, 2.93]}, "next_atom_beyond_those_A": 3.66, "Voronoi_volume_A3": 13.6}, "nearest_atom_to_that_site_now_A": 1.81, "S_to_that_A": 1.81, "over_the_lowest_form_eV": {"r²SCAN": 0.83}}, {"form": "D", "S": {"height_A": 1.39, "neighbours_A": {"Ru": [2.31, 2.33, 2.36, 2.36, 2.38, 2.45]}, "next_atom_beyond_those_A": 2.94, "Voronoi_volume_A3": 13.6, "from_the_nearest_Ru_site_A": 0.9, "Bader_charge_e": -0.6}, "emptiest_Ru_site_before_it_was_emptied": {"height_A": 1.95, "neighbours_A": {"Ru": [2.53, 2.53, 2.59, 2.6, 2.6, 2.67, 2.67, 2.7, 2.7, 2.81, 2.93, 2.93]}, "next_atom_beyond_those_A": 3.66, "Voronoi_volume_A3": 13.6}, "nearest_atom_to_that_site_now_A": 2.3, "S_to_that_A": 2.78, "over_the_lowest_form_eV": {"r²SCAN": 0.95}}, {"form": "E", "S": {"height_A": 2.7, "neighbours_A": {"Ru": [2.29, 2.32, 2.36, 2.42, 2.44]}, "next_atom_beyond_those_A": 2.97, "Voronoi_volume_A3": 15.3, "from_the_nearest_Ru_site_A": 0.81, "Bader_charge_e": -0.55}, "emptiest_Ru_site_before_it_was_emptied": {"height_A": 1.31, "neighbours_A": {"Ru": [2.62, 2.64, 2.64, 2.65, 2.65, 2.67, 2.67, 2.7, 2.7, 2.71, 2.71, 2.81]}, "next_atom_beyond_those_A": 3.66, "Voronoi_volume_A3": 13.6}, "nearest_atom_to_that_site_now_A": 1.91, "S_to_that_A": 1.91, "over_the_lowest_form_eV": {"r²SCAN": 1.27}}, {"form": "F", "S": {"height_A": 1.03, "neighbours_A": {"Ru": [2.27, 2.35, 2.43, 2.5, 2.5, 2.74]}, "next_atom_beyond_those_A": 2.93, "Voronoi_volume_A3": 14.8, "from_the_nearest_Ru_site_A": 0.67, "Bader_charge_e": -0.59}, "emptiest_Ru_site_before_it_was_emptied": {"height_A": 1.31, "neighbours_A": {"Ru": [2.62, 2.64, 2.64, 2.65, 2.65, 2.67, 2.67, 2.7, 2.7, 2.71, 2.71, 2.81]}, "next_atom_beyond_those_A": 3.66, "Voronoi_volume_A3": 13.6}, "nearest_atom_to_that_site_now_A": 2.39, "S_to_that_A": 2.39, "over_the_lowest_form_eV": {"r²SCAN": 1.45}}, {"form": "G", "S": {"height_A": 1.83, "neighbours_A": {"Ru": [2.26, 2.29, 2.35, 2.48, 2.63]}, "next_atom_beyond_those_A": 2.94, "Voronoi_volume_A3": 15.2, "from_the_nearest_Ru_site_A": 0.67, "Bader_charge_e": -0.54}, "emptiest_Ru_site_before_it_was_emptied": {"height_A": 2.92, "neighbours_A": {"Ru": [2.6, 2.6, 2.63, 2.63, 2.63, 2.65, 2.65, 2.7, 2.7, 2.74, 2.74, 2.94]}, "next_atom_beyond_those_A": 3.77, "Voronoi_volume_A3": 13.6}, "nearest_atom_to_that_site_now_A": 2.06, "S_to_that_A": 2.06, "over_the_lowest_form_eV": {"r²SCAN": 1.47}}, {"form": "H", "S": {"height_A": 1.25, "neighbours_A": {"Ru": [2.29, 2.35, 2.44, 2.55, 2.65, 2.81, 2.83, 2.9]}, "next_atom_beyond_those_A": 3.02, "Voronoi_volume_A3": 14.9, "from_the_nearest_Ru_site_A": 0.7, "Bader_charge_e": -0.58}, "emptiest_Ru_site_before_it_was_emptied": {"height_A": 2.92, "neighbours_A": {"Ru": [2.6, 2.6, 2.63, 2.63, 2.63, 2.65, 2.65, 2.7, 2.7, 2.74, 2.74, 2.94]}, "next_atom_beyond_those_A": 3.77, "Voronoi_volume_A3": 13.6}, "nearest_atom_to_that_site_now_A": 2.18, "S_to_that_A": 2.18, "over_the_lowest_form_eV": {"r²SCAN": 1.52}}], "lowest_form_over_the_lowest_state_of_S_here_eV": {"r²SCAN": 0.77, "PBEsol": 0.92, "RPBE": 0.77}, "main_hops": [{"hop": 1, "between_forms": ["C", "B"], "atoms_that_move_A": [["S", 1.25]], "S_at_the_top": {"height_A": 0.93, "neighbours_A": {"Ru": [2.23, 2.24, 2.28]}, "next_atom_beyond_those_A": 2.69, "Voronoi_volume_A3": 16.1, "Bader_charge_e": -0.51}, "top_over_its_two_ends_eV": {"r²SCAN": [0.16, 0.17]}, "top_over_the_lowest_form_eV": {"r²SCAN": 0.99}}, {"hop": 2, "between_forms": ["E", "G"], "atoms_that_move_A": [["S", 1.31]], "S_at_the_top": {"height_A": 2.0, "neighbours_A": {"Ru": [2.24, 2.29, 2.3]}, "next_atom_beyond_those_A": 2.74, "Voronoi_volume_A3": 15.9, "Bader_charge_e": -0.52}, "top_over_its_two_ends_eV": {"r²SCAN": [0.27, 0.07]}, "top_over_the_lowest_form_eV": {"r²SCAN": 1.54}}, {"hop": 3, "between_forms": ["B", "D"], "atoms_that_move_A": [["Ru", 2.16]], "Ru_at_the_top": {"height_A": 1.2, "neighbours_A": {"S": [2.25], "Ru": [2.52, 2.58, 2.62, 2.71, 2.81, 2.95]}, "next_atom_beyond_those_A": 3.2, "Voronoi_volume_A3": 16.9, "Bader_charge_e": 0.16}, "top_over_its_two_ends_eV": {"r²SCAN": [1.07, 0.93]}, "top_over_the_lowest_form_eV": {"r²SCAN": 1.88}}, {"hop": 4, "between_forms": ["H", "F"], "atoms_that_move_A": [["Ru", 2.32]], "Ru_at_the_top": {"height_A": 1.91, "neighbours_A": {"S": [2.31], "Ru": [2.51, 2.63, 2.64, 2.67, 2.9]}, "next_atom_beyond_those_A": 3.03, "Voronoi_volume_A3": 17.0, "Bader_charge_e": 0.12}, "top_over_its_two_ends_eV": {"r²SCAN": [0.99, 1.06]}, "top_over_the_lowest_form_eV": {"r²SCAN": 2.52}}], "lowest_route_along_[1-210]": {"hops_in_a_repeat": 10, "repeat_A": {"[1-210]": 2.7, "[10-1-1]": 0.0}, "highest_hop": 3, "migration_barrier_eV": {"r²SCAN": 1.88, "PBEsol": 2.02, "RPBE": 1.7}}, "lowest_route_along_[10-1-1]": {"hops_in_a_repeat": 14, "repeat_A": {"[1-210]": 0.0, "[10-1-1]": 6.33}, "highest_hop": 4, "migration_barrier_eV": {"r²SCAN": 2.52, "PBEsol": 2.61, "RPBE": 2.3}}}, {"defect": "S as an interstitial, or on a site beside an interstitial Ru atom", "searched": {"PET-MAD": {"starts": 132, "forms": 37, "paths": 909}, "r²SCAN": {"forms": 9, "paths": 8, "further_tops_looked_at": 64}}, "forms": [{"form": "A", "S": {"height_A": 1.07, "neighbours_A": {"Ru": [2.14, 2.16, 2.16, 2.19, 2.42, 2.42]}, "next_atom_beyond_those_A": 3.04, "Voronoi_volume_A3": 11.3, "from_the_nearest_Ru_site_A": 1.73, "Bader_charge_e": -0.53}, "over_the_lowest_form_eV": {"r²SCAN": 0.0}}, {"form": "B", "S": {"height_A": 2.07, "neighbours_A": {"Ru": [2.15, 2.16, 2.16, 2.16, 2.45, 2.46]}, "next_atom_beyond_those_A": 3.07, "Voronoi_volume_A3": 11.5, "from_the_nearest_Ru_site_A": 1.47, "Bader_charge_e": -0.51}, "over_the_lowest_form_eV": {"r²SCAN": 0.66}}, {"form": "C", "S": {"height_A": 1.19, "neighbours_A": {"Ru": [2.05, 2.09, 2.16, 2.16]}, "next_atom_beyond_those_A": 2.79, "Voronoi_volume_A3": 11.9, "from_the_nearest_Ru_site_A": 1.32, "Bader_charge_e": -0.45}, "over_the_lowest_form_eV": {"r²SCAN": 1.02}}, {"form": "D", "S": {"height_A": 4.04, "neighbours_A": {"Ru": [2.07, 2.17, 2.17, 2.18, 2.18]}, "next_atom_beyond_those_A": 2.71, "Voronoi_volume_A3": 10.8, "from_the_nearest_Ru_site_A": 1.17, "Bader_charge_e": -0.48}, "host_atoms_well_off_their_sites": 1, "over_the_lowest_form_eV": {"r²SCAN": 2.5}}], "lowest_form_over_the_lowest_state_of_S_here_eV": {"r²SCAN": 0.63, "PBEsol": 0.8, "RPBE": 0.55}, "main_hops": [{"hop": 1, "between_forms": ["C", "A"], "atoms_that_move_A": [["S", 1.51]], "S_at_the_top": {"height_A": 1.22, "neighbours_A": {"Ru": [2.05, 2.09, 2.14, 2.3]}, "next_atom_beyond_those_A": 2.54, "Voronoi_volume_A3": 11.7, "Bader_charge_e": -0.49}, "top_over_its_two_ends_eV": {"r²SCAN": [0.05, 1.07]}, "top_over_the_lowest_form_eV": {"r²SCAN": 1.07}}, {"hop": 2, "between_forms": ["B", "D"], "atoms_that_move_A": [["S", 3.92], ["Ru", 1.12]], "S_at_the_top": {"height_A": 3.82, "neighbours_A": {"Ru": [2.01, 2.03, 2.03]}, "next_atom_beyond_those_A": 2.47, "Voronoi_volume_A3": 10.4, "Bader_charge_e": -0.45}, "top_over_its_two_ends_eV": {"r²SCAN": [2.72, 0.88]}, "top_over_the_lowest_form_eV": {"r²SCAN": 3.39}}], "lowest_route_along_[1-210]": {"hops_in_a_repeat": 2, "repeat_A": {"[1-210]": 2.7, "[10-1-1]": 0.0}, "highest_hop": 1, "migration_barrier_eV": {"r²SCAN": 1.07, "PBEsol": 1.1, "RPBE": 0.98}}, "lowest_route_along_[10-1-1]": {"hops_in_a_repeat": 3, "repeat_A": {"[1-210]": 2.7, "[10-1-1]": 6.33}, "highest_hop": 2, "migration_barrier_eV": {"r²SCAN": 3.39, "PBEsol": 3.44, "RPBE": 3.11}}}], "result": {"in the perfect crystal": {"carried_in_r²SCAN_by": "S as an interstitial, or on a site beside an interstitial Ru atom", "activation_energy_eV": {"r²SCAN": 2.99, "PBEsol": 3.23, "RPBE": 2.76}}, "along [1-210]": {"carried_in_r²SCAN_by": "S as an interstitial, or on a site beside an interstitial Ru atom", "activation_energy_eV": {"r²SCAN": 1.7, "PBEsol": 1.9, "RPBE": 1.53}}, "along [10-1-1]": {"carried_in_r²SCAN_by": "S in place of Ru, with one Ru vacancy", "activation_energy_eV": {"r²SCAN": 3.29, "PBEsol": 3.53, "RPBE": 3.07}}, "segregation_energy_eV_negative_if_bound": {"r²SCAN": -1.45, "PBEsol": -1.53, "RPBE": -1.32}, "easiest_top_over_the_lowest_state_in_the_perfect_crystal_eV": {"r²SCAN": 0.25, "PBEsol": 0.38, "RPBE": 0.22}, "easiest_direction_less_the_perfect_crystal_eV": {"r²SCAN": -1.29, "PBEsol": -1.33, "RPBE": -1.23}, "agreement": "The methods agree on the sign. In r²SCAN, PBEsol and RPBE the activation energy is lower along the boundary. They span 0.10 eV, or 8% of the largest.", "with_the_segregation_energy_counted": {"about": "That difference plus the segregation energy is the change in the activation energy of the flux of S, while it's dilute and in equilibrium with the perfect crystal. A strongly bound one soon fills its sites, and then gains less.", "easiest_direction_less_the_perfect_crystal_eV": {"r²SCAN": -2.74, "PBEsol": -2.86, "RPBE": -2.55}, "agreement": "The methods agree on the sign. In r²SCAN, PBEsol and RPBE that flux has a lower activation energy along the boundary. They span 0.31 eV, or 11% of the largest."}, "log10_rates": {"about": "The common logarithm of (kT/h) exp(−E/kT), per second, with that activation energy as E. The prefactor is assumed, and entropies and correlation are left out, so it may be off by a few powers of ten.", "at_100_C": {"easiest direction": {"r²SCAN": -10.1, "PBEsol": -12.8, "RPBE": -7.8, "spread": 5.0}, "perfect crystal": {"r²SCAN": -27.5, "PBEsol": -30.7, "RPBE": -24.4, "spread": 6.3}}, "at_400_C": {"easiest direction": {"r²SCAN": 0.4, "PBEsol": -1.1, "RPBE": 1.7, "spread": 2.8}, "perfect crystal": {"r²SCAN": -9.2, "PBEsol": -11.0, "RPBE": -7.5, "spread": 3.5}}}}, "structures": {"of": "S as an interstitial, or on a site beside an interstitial Ru atom, at the boundary, relaxed in r²SCAN", "cell_A": [[5.4082, 6.3328, 0.0], [-5.4082, 6.3328, 0.0], [0.0, 0.0, 25.3881]], "boundary_at_z_A": 12.69, "symbols": "Ru Ru Ru Ru Ru Ru Ru Ru Ru Ru Ru Ru Ru Ru Ru Ru Ru Ru Ru Ru Ru Ru Ru Ru Ru Ru Ru Ru Ru Ru Ru Ru Ru Ru Ru Ru Ru Ru Ru Ru Ru Ru Ru Ru Ru Ru Ru Ru Ru Ru Ru Ru Ru Ru Ru Ru Ru Ru Ru Ru Ru Ru Ru Ru Ru Ru Ru Ru Ru Ru Ru Ru Ru Ru Ru Ru Ru Ru Ru Ru Ru Ru Ru Ru Ru Ru Ru Ru Ru Ru Ru Ru Ru Ru Ru Ru Ru Ru Ru Ru Ru Ru Ru Ru Ru Ru Ru Ru Ru Ru Ru Ru Ru Ru Ru Ru Ru Ru Ru Ru Ru Ru Ru Ru Ru Ru Ru Ru S", "lowest_form_A": [[-2.7, 10.18, 0.0], [-2.7, 7.59, 0.0], [-1.35, 12.03, 1.31], [-1.35, 9.3, 1.95], [-1.35, 9.3, 23.44], [-1.35, 12.03, 24.08], [0.0, 3.85, 0.0], [0.0, 1.26, 0.0], [1.35, 5.7, 1.31], [1.35, 2.97, 1.95], [1.35, 2.97, 23.44], [1.35, 5.7, 24.08], [0.0, 10.18, 0.0], [0.0, 7.59, 0.0], [1.35, 12.03, 1.31], [1.35, 9.3, 1.95], [1.35, 9.3, 23.44], [1.35, 12.03, 24.08], [2.7, 10.18, 0.0], [2.7, 7.59, 0.0], [4.06, 12.03, 1.31], [4.06, 9.3, 1.95], [4.06, 9.3, 23.44], [4.06, 12.03, 24.08], [-2.7, 7.31, 2.9], [-2.7, 11.06, 3.43], [-1.35, 9.07, 4.51], [-1.35, 6.48, 5.0], [-2.7, 10.8, 6.04], [-2.7, 8.21, 6.58], [-1.36, 12.53, 7.62], [-1.35, 9.94, 8.11], [-2.71, 7.94, 9.18], [-2.71, 11.71, 9.73], [-1.34, 9.69, 10.67], [-1.3, 7.08, 11.31], [-2.7, 8.84, 12.68], [-2.71, 11.43, 12.69], [-1.36, 6.95, 13.99], [-1.37, 9.65, 14.68], [-2.68, 11.67, 15.64], [-2.68, 7.94, 16.17], [-1.35, 9.92, 17.26], [-1.35, 12.51, 17.78], [-2.7, 8.18, 18.8], [-2.7, 10.78, 19.34], [-1.35, 6.47, 20.4], [-1.35, 9.06, 20.88], [-2.7, 11.05, 21.96], [-2.7, 7.3, 22.49], [-0.0, 0.98, 2.9], [0.0, 4.73, 3.43], [1.35, 2.74, 4.51], [1.35, 0.15, 4.99], [0.0, 4.47, 6.04], [-0.0, 1.87, 6.58], [1.35, 6.19, 7.63], [1.35, 3.62, 8.12], [0.01, 1.61, 9.18], [0.01, 5.37, 9.73], [1.35, 3.37, 10.7], [1.36, 0.74, 11.28], [0.0, 2.51, 12.68], [0.02, 5.1, 12.69], [1.35, 0.82, 14.1], [1.35, 3.42, 14.65], [-0.02, 5.34, 15.64], [-0.02, 1.6, 16.17], [1.35, 3.59, 17.25], [1.35, 6.16, 17.75], [0.0, 1.85, 18.8], [0.0, 4.45, 19.34], [1.35, 0.14, 20.4], [1.35, 2.73, 20.88], [0.0, 4.72, 21.96], [0.0, 0.97, 22.49], [0.0, 7.31, 2.9], [0.0, 11.06, 3.43], [1.35, 9.07, 4.51], [1.35, 6.49, 4.99], [0.0, 10.81, 6.04], [0.0, 8.21, 6.58], [1.35, 12.54, 7.59], [1.35, 9.95, 8.12], [0.01, 7.94, 9.2], [0.0, 11.69, 9.68], [1.35, 9.69, 10.7], [1.36, 6.98, 11.37], [-0.01, 8.82, 12.69], [-0.18, 11.4, 12.25], [1.35, 6.93, 14.02], [1.36, 9.45, 14.82], [-0.01, 11.67, 15.73], [-0.03, 7.88, 16.2], [1.35, 9.9, 17.32], [1.35, 12.51, 17.78], [-0.0, 8.18, 18.81], [-0.0, 10.78, 19.36], [1.35, 6.47, 20.39], [1.35, 9.06, 20.88], [0.0, 11.05, 21.96], [0.0, 7.3, 22.48], [2.7, 7.31, 2.9], [2.71, 11.06, 3.43], [4.06, 9.07, 4.51], [4.06, 6.48, 5.0], [2.7, 10.81, 6.04], [2.7, 8.21, 6.58], [4.07, 12.53, 7.63], [4.06, 9.94, 8.11], [2.7, 7.94, 9.2], [2.7, 11.69, 9.68], [4.05, 9.69, 10.67], [4.01, 7.08, 11.31], [2.72, 8.82, 12.69], [2.89, 11.4, 12.25], [4.06, 6.95, 13.99], [4.08, 9.65, 14.68], [2.72, 11.67, 15.73], [2.74, 7.88, 16.2], [4.05, 9.92, 17.26], [4.06, 12.51, 17.78], [2.71, 8.18, 18.81], [2.71, 10.78, 19.36], [4.06, 6.47, 20.4], [4.06, 9.06, 20.88], [2.7, 11.05, 21.96], [2.7, 7.3, 22.48], [1.36, -1.35, 13.77]], "top_of_the_easiest_route_A": [[-2.7, 10.18, 0.0], [-2.7, 7.59, 0.0], [-1.35, 12.03, 1.31], [-1.35, 9.3, 1.95], [-1.35, 9.3, 23.44], [-1.35, 12.03, 24.08], [0.0, 3.85, 0.0], [0.0, 1.26, 0.0], [1.35, 5.7, 1.31], [1.35, 2.97, 1.95], [1.35, 2.97, 23.44], [1.35, 5.7, 24.08], [0.0, 10.18, 0.0], [0.0, 7.59, 0.0], [1.35, 12.03, 1.31], [1.35, 9.3, 1.95], [1.35, 9.3, 23.44], [1.35, 12.03, 24.08], [2.7, 10.18, 0.0], [2.7, 7.59, 0.0], [4.06, 12.03, 1.31], [4.06, 9.3, 1.95], [4.06, 9.3, 23.44], [4.06, 12.03, 24.08], [-2.7, 7.3, 2.89], [-2.7, 11.05, 3.43], [-1.35, 9.06, 4.5], [-1.35, 6.46, 4.98], [-2.7, 10.78, 6.04], [-2.7, 8.17, 6.57], [-1.35, 12.48, 7.63], [-1.35, 9.9, 8.12], [-2.7, 7.92, 9.18], [-2.7, 11.66, 9.74], [-1.33, 9.66, 10.71], [-1.32, 7.03, 11.27], [-2.69, 11.42, 12.67], [-1.3, 7.08, 14.08], [-1.36, 9.72, 14.65], [-2.7, 11.72, 15.66], [-2.71, 7.98, 16.21], [-1.35, 9.95, 17.26], [-1.36, 12.54, 17.76], [-2.71, 8.21, 18.82], [-2.71, 10.81, 19.34], [-1.35, 6.49, 20.41], [-1.35, 9.08, 20.88], [-2.7, 11.07, 21.96], [-2.7, 7.32, 22.5], [-0.0, 0.97, 2.9], [0.0, 4.72, 3.42], [1.36, 2.72, 4.5], [1.36, 0.13, 4.98], [0.01, 4.44, 6.03], [0.0, 1.84, 6.56], [1.36, 6.15, 7.63], [1.36, 3.57, 8.12], [0.02, 1.54, 9.18], [0.0, 5.32, 9.73], [1.35, 3.33, 10.7], [1.35, 0.69, 11.28], [-0.02, 2.51, 12.67], [0.01, 5.07, 12.64], [1.19, 0.87, 14.12], [1.35, 3.44, 14.64], [0.0, 5.37, 15.67], [-0.04, 1.64, 16.2], [1.34, 3.62, 17.26], [1.35, 6.21, 17.75], [-0.0, 1.89, 18.83], [0.0, 4.48, 19.36], [1.35, 0.16, 20.41], [1.35, 2.75, 20.89], [0.0, 4.73, 21.97], [-0.0, 0.98, 22.49], [0.0, 7.3, 2.9], [0.0, 11.05, 3.42], [1.35, 9.05, 4.51], [1.35, 6.46, 4.99], [0.0, 10.78, 6.03], [0.0, 8.18, 6.57], [1.33, 12.5, 7.58], [1.36, 9.89, 8.09], [-0.0, 7.88, 9.18], [0.01, 11.65, 9.73], [1.36, 9.61, 10.64], [1.35, 6.94, 11.36], [0.0, 8.81, 12.68], [0.02, 11.4, 12.63], [1.32, 6.94, 13.99], [1.33, 9.68, 14.68], [-0.01, 11.71, 15.68], [0.0, 7.95, 16.17], [1.33, 9.93, 17.28], [1.31, 12.56, 17.83], [0.0, 8.23, 18.82], [-0.01, 10.81, 19.35], [1.35, 6.49, 20.39], [1.35, 9.08, 20.88], [-0.0, 11.07, 21.97], [0.0, 7.31, 22.49], [2.7, 7.3, 2.9], [2.71, 11.05, 3.42], [4.06, 9.05, 4.5], [4.06, 6.46, 4.99], [2.71, 10.78, 6.02], [2.71, 8.17, 6.57], [4.08, 12.5, 7.58], [4.07, 9.89, 8.08], [2.71, 7.88, 9.18], [2.71, 11.67, 9.56], [4.07, 9.58, 10.62], [4.08, 6.95, 11.35], [2.71, 8.76, 12.67], [2.77, 11.21, 11.98], [4.05, 6.94, 14.0], [4.07, 9.68, 14.69], [2.72, 11.64, 15.97], [2.69, 7.96, 16.16], [4.07, 9.93, 17.29], [4.11, 12.56, 17.83], [2.7, 8.21, 18.81], [2.7, 10.82, 19.36], [4.05, 6.49, 20.4], [4.05, 9.08, 20.88], [2.7, 11.07, 21.97], [2.7, 7.31, 22.49], [-2.7, 8.83, 12.68], [-2.96, 5.5, 13.91]]}, "run_times": ["search for forms and paths on the learned potential PET-MAD, 33 runs (95 to 129 atoms): 2 to 2,602 s each on 8 vCPUs (AMD EPYC, Intel Xeon).", "search for forms and paths on the learned potential PET-MAD, 3 runs (127 to 129 atoms): 65 to 6,496 s each on 16 vCPUs (AMD EPYC, AMD EPYC 9755).", "force constants on the learned potential PET-MAD, from which DFT's optimiser starts, 21 runs (127 to 129 atoms): 33 to 276 s each on 8 vCPUs (AMD EPYC, Intel Xeon).", "r²SCAN relaxations of forms, paths and saddles in the DFT code, 30 runs (127 to 129 atoms): 14 to 225 s each on one H100.", "r²SCAN single point, with a search for lower electronic states, in the DFT code, 19 runs (127 to 129 atoms): 41 to 62 s each on one H100.", "PBEsol stresses of the perfect crystal, for its lattice, in the DFT code (2 atoms): 13 s on 16 vCPUs (AMD EPYC).", "PBEsol single point, with a search for lower electronic states, in the DFT code, 7 runs (127 to 129 atoms): 20 to 25 s each on one H100.", "RPBE stresses of the perfect crystal, for its lattice, in the DFT code (2 atoms): 13 s on 16 vCPUs (AMD EPYC).", "RPBE single point, with a search for lower electronic states, in the DFT code, 7 runs (127 to 129 atoms): 20 to 33 s each on one H100.", "r²SCAN single point, with a search for lower electronic states, in the DFT code (128 atoms): 682 s on 16 vCPUs (AMD EPYC).", "PBEsol single point, with a search for lower electronic states, in the DFT code (128 atoms): 284 s on 16 vCPUs (AMD EPYC).", "RPBE single point, with a search for lower electronic states, in the DFT code (128 atoms): 331 s on 16 vCPUs (AMD EPYC).", "r²SCAN relaxations of forms, paths and saddles in the DFT code, 9 runs (95 to 97 atoms): 192 to 871 s each on 8 vCPUs (AMD EPYC, AMD EPYC 9755, Intel Xeon 6975P-C).", "r²SCAN single point, with a search for lower electronic states, in the DFT code, 8 runs (95 to 97 atoms): 652 to 1,571 s each on 8 vCPUs (AMD EPYC, AMD EPYC 9755).", "PBEsol single point, with a search for lower electronic states, in the DFT code, 7 runs (95 to 97 atoms): 238 to 541 s each on 8 vCPUs (AMD EPYC, AMD EPYC 9755, Intel Xeon 6975P-C).", "RPBE single point, with a search for lower electronic states, in the DFT code, 7 runs (95 to 97 atoms): 251 to 551 s each on 8 vCPUs (AMD EPYC, AMD EPYC 9755, Intel Xeon)."]}